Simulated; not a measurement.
{"property": "nucleation of a metal on a surface: a small cluster, flat against heaped", "metal": "Ti", "atoms": 5, "substrate": "Cu(100)", "series": ["Ti clusters on Cu(100), by the number of atoms", "Clusters of 5 atoms on Cu(100), by the metal", "Clusters of 5 Ti atoms, by the substrate"], "slab": "The slab was cut from the bulk crystal, and its lowest 32 atoms are held. Its cell has 80 atoms.", "method": "Plane-wave PAW DFT, with a dipole correction, a 3×3 k-mesh and 0.15 eV of Gaussian smearing, from which the energies are extrapolated to none. r²SCAN+rVV10 (cutoff 450 eV) chose the structures. RPBE (420 eV) and PBEsol (420 eV) relaxed those again wherever they give a value, with no wider search. Each of these has its own lattice constant. In the DFT code each final energy had a search for lower electronic states with collinear spins, which doesn't try every magnetic order. There is no spin–orbit, zero-point or thermal term, and no vibrations were calculated. The free atom is in each method's lowest state, which needn't be the real atom's.", "search": "The learned potentials PET-MAD-S v1.6.0 and PET-OMat-S v1.0.0 (with D3) relaxed 200 random, grown and altered starts, and any that split or came within 4.3 Å of its periodic image was dropped. r²SCAN+rVV10 at 450 eV on a 2×2 k-mesh shifted off Γ began to relax 12 of their low structures, and went on with 7, of which 4 had the full settings. A potential also chose some of the relaxations' steps, but every structure here ends on DFT's own forces (at most 0.06 eV/Å, or 0.08 in the other relaxed methods).", "definitions": "A cluster is heaped if an atom sits on top of others, or stands over 1.2 Å above one and clearly further from the slab, so an upright one counts. Any other is called flat, and can be tilted, puckered or even three-dimensional. Either may be a saddle. One under which a bond of the slab has parted counts apart, as reacted. Reactions, alloying and defects weren't searched for. But for their difference, the energies are of the lower of flat and heaped, and a positive binding is a gain.", "known_errors": "This method missed our own marks against measurements. In r²SCAN+rVV10, dimers' binding on metals had a median error of 47% (0.09 eV; always guessing the measured median gives 34%), too strong in 6 of 14, with the right sign in 10 of 11 changes over 0.1 eV. Lone atoms' binding, nearly all on metals, had a median error of 26% (0.53 eV; always guessing the measured median gives 15%), too strong in 21 of 26, with the right sign in 48 of 62 changes over 0.1 eV. Whether the flat cluster of six is the lower gave the observed wetting in 50 of 59 pairs, and wrongly said 'wets' in 9 and 'does not wet' in 0, while guessing that metals alone are wetted gets 50. No nitride, silica or passivated face was among these. A search of twice the effort from another seed, on 25 random pairs of this sort, ended over 0.1 eV lower for 8 of 129 structures and as much higher for 1 (by at most 1.2 eV, or 11% of that one's binding against free atoms). It found 6 forms that the first hadn't, and missed 3. With a denser mesh (and a metal one layer thicker) or a wider sheet, the binding per atom of 12 clusters of four against free atoms moved by at most 0.09 eV (2%). Heaped less flat moved by at most 0.11 eV (10% of its mean size), but for one case whose new search missed the lowest heap, by 2.0 eV.", "energies_eV": {"heaped less flat, for the whole cluster (positive if flat is lower)": {"r²SCAN+rVV10": 0.4, "RPBE": -0.03, "PBEsol": 0.19}, "binding per atom, against lone adatoms": {"r²SCAN+rVV10": 0.65, "RPBE": 0.81, "PBEsol": 0.81}, "binding of the last atom, against a lone adatom": {"r²SCAN+rVV10": 0.63, "RPBE": 0.86, "PBEsol": 0.87}, "energy per atom over the bulk metal": {"r²SCAN+rVV10": 0.78, "RPBE": 0.93, "PBEsol": 0.88}, "binding per atom, against free atoms": {"r²SCAN+rVV10": 4.1, "RPBE": 3.89, "PBEsol": 4.95}, "binding against two clusters, of 3 and 2 atoms": {"r²SCAN+rVV10": 0.98, "RPBE": 1.09, "PBEsol": 1.11}}, "agreement_on_the_sign": {"heaped less flat, for the whole cluster (positive if flat is lower)": "too close to tell, as a value is within 0.05 eV of zero", "binding per atom, against lone adatoms": "all 3 methods agree"}, "structures_in_r²SCAN+rVV10": {"surface_cell_ang": [[10.07, 0.0], [0.0, 10.07]], "flat": {"shape": "planar", "raised_atoms": 0, "distances_between_neighbours_ang": [2.58, 2.6, 2.6, 2.61, 2.63, 3.17, 3.25], "each_atom's_nearest_in_the_slab_ang": ["Cu 2.51, Cu 2.56, Cu 2.59, Cu 2.75", "Cu 2.61, Cu 2.64, Cu 2.68, Cu 2.79", "Cu 2.54, Cu 2.57, Cu 2.70, Cu 2.82", "Cu 2.51, Cu 2.62, Cu 2.66, Cu 2.75", "Cu 2.50, Cu 2.55, Cu 2.67, Cu 2.71"], "heights_over_the_clean_slab's_highest_atom_but_H_ang": [1.86, 2.0, 1.95, 1.97, 1.91], "largest_move_of_a_slab_atom_but_H_ang": 0.11, "bader_charge_e": 3.14, "atoms'_Hirshfeld_moments_muB": [1.7, 0.4, 1.4, 1.5, -1.7], "moment_of_the_cell_muB": 3.5, "work_function_eV": 3.48, "binding_within_the_cluster_lifted_off_and_frozen_eV": 7.53, "binding_of_that_frozen_cluster_to_the_slab_eV": 12.97, "distance_to_its_periodic_image_ang": 4.9, "atoms_from_its_middle_ang": ["Ti -1.17 2.23 -0.08", "Ti -1.01 -0.36 0.07", "Ti 1.56 -0.78 0.02", "Ti 1.37 1.85 0.03", "Ti -0.75 -2.95 -0.03"], "nearest_slab_atoms_ang": ["Cu 0.30 -1.76 -1.96", "Cu -2.33 3.37 -1.99", "Cu 0.23 0.77 -1.93", "Cu 0.30 -4.28 -1.94", "Cu 0.27 3.36 -1.87", "Cu 2.82 -1.80 -1.97", "Cu -2.35 0.81 -1.89", "Cu 2.80 0.72 -1.86", "Cu -2.30 -1.74 -1.84", "Cu -2.24 -4.24 -1.89", "Cu 2.77 3.26 -1.89"]}, "heaped": {"shape": "three-dimensional", "raised_atoms": 1, "distances_between_neighbours_ang": [2.56, 2.56, 2.6, 2.6, 2.62, 2.62, 2.72, 2.98, 3.27], "each_atom's_nearest_in_the_slab_ang": ["Cu 2.53, Cu 2.61, Cu 2.62, Cu 2.80", "Cu 2.54, Cu 2.64, Cu 2.65, Cu 2.73", "Cu 2.54, Cu 2.64, Cu 2.65, Cu 2.73", "Cu 2.55, Cu 2.61, Cu 2.61, Cu 2.78", "Cu 3.91"], "heights_over_the_clean_slab's_highest_atom_but_H_ang": [1.92, 1.96, 1.95, 1.92, 3.92], "largest_move_of_a_slab_atom_but_H_ang": 0.09, "bader_charge_e": 2.61, "atoms'_Hirshfeld_moments_muB": [1.4, 1.0, 1.0, 0.8, 1.3], "moment_of_the_cell_muB": 5.7, "work_function_eV": 3.23, "binding_within_the_cluster_lifted_off_and_frozen_eV": 9.44, "binding_of_that_frozen_cluster_to_the_slab_eV": 10.66, "distance_to_its_periodic_image_ang": 7.5, "atoms_from_its_middle_ang": ["Ti 1.47 1.46 -0.41", "Ti 1.18 -1.13 -0.38", "Ti -1.13 1.18 -0.38", "Ti -1.41 -1.41 -0.41", "Ti -0.10 -0.10 1.58"], "nearest_slab_atoms_ang": ["Cu 2.59 2.58 -2.39", "Cu 0.02 0.02 -2.32", "Cu -2.55 -2.55 -2.39", "Cu -2.56 0.01 -2.28", "Cu 0.01 -2.56 -2.28", "Cu 2.61 0.03 -2.28", "Cu 0.04 2.61 -2.28", "Cu -2.49 2.54 -2.32", "Cu 2.54 -2.50 -2.32"]}}, "lone_adatom": {"binding_against_the_free_atom_eV": {"r²SCAN+rVV10": 3.45, "RPBE": 3.08, "PBEsol": 4.13}, "in_r²SCAN+rVV10": {"each_atom's_nearest_in_the_slab_ang": ["Cu 2.51, Cu 2.52, Cu 2.53, Cu 2.54"], "heights_over_the_clean_slab's_highest_atom_but_H_ang": [1.76], "largest_move_of_a_slab_atom_but_H_ang": 0.06, "bader_charge_e": 0.95, "atoms'_Hirshfeld_moments_muB": [1.9], "moment_of_the_cell_muB": 2.3, "work_function_eV": 3.79}}, "free_atom's_unpaired_electrons": {"r²SCAN+rVV10": 4.0, "RPBE": 3.7, "PBEsol": 4.0}, "bulk_metal_cohesive_energy_eV": {"r²SCAN+rVV10": 4.87, "RPBE": 4.81, "PBEsol": 5.82}, "clean_slab_in_r²SCAN+rVV10": {"work_function_eV": 4.6}, "other_runs": "Those of the lone adatom, the clean slab and the other references are in this pair's record of two atoms, and each smaller cluster's in its own.", "run_times": ["search for a cluster's structures on the learned potential PET-MAD-S v1.6.0 (85 atoms): 447 s on 8 vCPUs (Intel Xeon).", "search for a cluster's structures on the learned potential PET-OMat-S v1.0.0 (85 atoms): 282 s on 8 vCPUs (Intel Xeon).", "r²SCAN+rVV10 points of a first look at a cluster (first steps chosen on PET-MAD-S v1.6.0, corrected to them), in the DFT code, 7 runs (85 atoms): 422 to 1,999 s each on 8 vCPUs (AMD EPYC 9755, Intel Xeon).", "r²SCAN+rVV10 points of a first look at a cluster (first steps chosen on PET-OMat-S v1.0.0, corrected to them), in the DFT code, 5 runs (85 atoms): 364 to 969 s each on 8 vCPUs (AMD EPYC, AMD EPYC 9755, Intel Xeon).", "r²SCAN+rVV10 points that relax a cluster (first steps chosen on PET-MAD-S v1.6.0, corrected to them), in the DFT code, 4 runs (85 atoms): 1,187 to 2,046 s each on 8 vCPUs (AMD EPYC 9755, Intel Xeon).", "r²SCAN+rVV10 points that relax a cluster (first steps chosen on PET-OMat-S v1.0.0, corrected to them), in the DFT code, 3 runs (85 atoms): 613 to 938 s each on 8 vCPUs (AMD EPYC, AMD EPYC 9755).", "r²SCAN+rVV10 points that relax a cluster, with the search for lower states (first steps chosen on PET-MAD-S v1.6.0, corrected to them), in the DFT code, 3 runs (85 atoms): 2,223 to 8,797 s each on 16 vCPUs (AMD EPYC, Intel Xeon, Intel Xeon 6975P-C).", "r²SCAN+rVV10 points that relax a cluster, with the search for lower states (first steps chosen on PET-OMat-S v1.0.0, corrected to them), in the DFT code (85 atoms): 3,348 s on 16 vCPUs (AMD EPYC).", "RPBE points that relax a cluster, with the search for lower states (first steps chosen on PET-MAD-S v1.6.0, corrected to them), in the DFT code (85 atoms): 1,766 s on 16 vCPUs (Intel Xeon).", "PBEsol points that relax a cluster, with the search for lower states (first steps chosen on PET-MAD-S v1.6.0, corrected to them), in the DFT code (85 atoms): 1,008 s on 16 vCPUs (Intel Xeon).", "r²SCAN+rVV10 single points of a cluster lifted off its slab, with the search for lower states, in the DFT code, 2 runs (5 atoms): 1,723 to 1,812 s each on 8 vCPUs (AMD EPYC).", "RPBE points that relax a cluster, with the search for lower states (first steps chosen on PET-OMat-S v1.0.0, corrected to them), in the DFT code (85 atoms): 5,436 s on 16 vCPUs (Intel Xeon).", "PBEsol points that relax a cluster, with the search for lower states (first steps chosen on PET-OMat-S v1.0.0, corrected to them), in the DFT code (85 atoms): 4,238 s on 16 vCPUs (Intel Xeon)."]}